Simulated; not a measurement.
{"formula": "Cs2HfSeS2", "space_group": "Cmcm", "property": "Bader charges", "method": {"name": "r²SCAN+rVV10, with Bader's analysis of the density", "program": "our DFT code", "known_error": "In our tests on over 100 crystals, our DFT code's and VASP's mean charges of an element differed by 0.01 e in the median, and by about 0.3 e at most, in perchlorates, where our DFT code's match a calculation with all the electrons."}, "notes": ["A Bader charge is not an oxidation state: in a salt it's usually smaller, and in an alloy it also counts how the atoms share the space.", "Our own script averages the atoms' charges, and gives any maximum of the density on a bond between two like atoms of a non-metal or metalloid to those atoms.", "The values leave out spin–orbit coupling.", "The remaining notes are on the crystal's structure and ground state.", "The gap in r²SCAN+rVV10 is typically 20 to 30% too narrow, by our tests."], "values": {"mean_charges_e": {"Cs": 0.81, "Hf": 2.12, "Se": -1.22, "S": -1.26}, "mean_basin_volumes_Å3": {"Cs": 38.5, "Hf": 13.9, "Se": 46.6, "S": 32.1}}, "structure": {"cell": {"a": 12.585, "b": 9.428, "c": 6.8}, "sites": [["Cs", "8g", 0.1582, 0.1675, 0.25], ["Hf", "4c", 0, 0.5763, 0.25], ["Se", "4c", 0, 0.8393, 0.25], ["S", "8e", 0.3658, 0, 0]], "relaxed_in": "r²SCAN+rVV10", "starting_structure": "a guess, made by putting other elements into another crystal's structure, and relaxing or resizing it with learned potentials"}, "ground_state": {"method": "r²SCAN+rVV10", "program": "our DFT code", "energy_above_hull_meV_per_atom": 0, "magnetic_order": "none"}, "run_times": {"this_property": ["Our DFT code, r²SCAN+rVV10 single point with Bader charges (12 atoms, 90 k-points): 17 s on 4 vCPUs (AMD EPYC)."]}}